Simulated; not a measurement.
{"property": "how strain changes a point defect's energies", "host": "bixbyite In2O3", "formula": "In2O3", "defect": "Mg on a site of In paired with Mo on a site of In", "symbol": "Mg_In–Mo_In", "method": "Plane-wave PAW DFT, in a supercell of 160 sites with one k-point away from Γ, Gaussian smearing of 0.01 eV and no symmetry, at 0 K and without vibrations, dispersion or spin–orbit coupling. Each charge starts from its own lowest site, structure and spin, which a search of many sites, rebonded shapes and random moves had found in r²SCAN and HSE06, without strain and with an older build. HSE06 relaxed the atoms to 0.005 eV/Å without strain, and to 0.01 at each strain of the series. DD-r²SCAN and r²SCAN each moved the atoms again, without strain. Each method has its own lattice and elastic constants, and its cutoff's middle is 510 eV in HSE06, 570 eV in DD-r²SCAN and 570 eV in r²SCAN. DD-r²SCAN is a dielectric-dependent global hybrid on r²SCAN, whose 23.2% of exact exchange is the inverse of r²SCAN's optical permittivity. Each relaxed cell was searched for lower electronic states, with an open shell's net spin held. A strained one starts from the unstrained structure and magnetic order, so another form may come lower under strain. Dipoles come from the stress less the perfect supercell's, averaged over the defect's own symmetry. Charged formation energies have Kumagai and Oba's correction, with r²SCAN's static permittivity and its slope in the strain. Their dipoles take the band edge's own slope, in place of the program's estimated offset.", "known_error": "Against measurements, and as a share of their mean size, HSE06 missed the volumes of 12 dopants in Si, Ge, GaAs and diamond by 20% on average, the pressure shifts of 16 levels in Si, Ge, GaAs and InP by 19%, and the traceless dipoles of 6 defects in Si and diamond by 26%, with every clear sign right. Most of those levels' shifts are largely the band's own. No other host was checked, and so no oxide or nitride.", "definitions": "Strain and stress are positive in tension. The conventional cell's a lies along x and its b in the plane of x and y, and tensors are listed as xx, yy, zz, yz, xz and xy. The elastic dipole is minus the formation energy's slope in the strain, with the atoms' chemical potentials fixed. The relaxation volume is that energy's slope in the pressure, where 1 Å³ is 6.24 meV/GPa. It's the crystal's change of volume at a fixed number of sites. An atom's listed neighbours are only its nearest, and may leave out bonds that are over about a tenth longer. A charged defect's values depend on where its electrons go, and have the Fermi level tied to the valence band's top unless they name the conduction band. Where a strain splits either edge, dipoles and slopes take its mean, while the series takes the highest valence state and the lowest conduction one. Under biaxial strain the crystal is a film on the named plane with a free face, and under uniaxial stress a bar along the named direction with free sides, both by linear elasticity. Slopes are for the printed orientation under each equivalent plane or direction. The series takes at each sign the one that lowers the energy most, as if the defect could turn. Each charge is oriented and turned by itself, so the difference of two charges' printed slopes needn't be a level's. The values hold only for the printed form and its copies under the host's symmetry. Any form on an unlike site or along an unlike bond wasn't strained, though it can lie close in energy and have slopes of the other sign.", "notes": ["All the methods share a supercell and k-point that needn't have the host's symmetry. Where an unpaired electron has nearly equal orbitals to choose from, that can pick one or turn the dipole."], "host_crystal": {"space_group": "Ia-3", "a_b_c_Å": {"HSE06": [10.139, 10.139, 10.139], "DD-r²SCAN": [10.079, 10.079, 10.079], "r²SCAN": [10.157, 10.157, 10.157]}, "volume_per_atom_Å3": {"HSE06": 13.03, "DD-r²SCAN": 12.8, "r²SCAN": 13.1}, "bulk_modulus_GPa": {"HSE06": 171, "DD-r²SCAN": 186, "r²SCAN": 169}, "elastic_constants_in_HSE06_GPa": {"C11": 260, "C12": 127, "C44": 67}, "band_gap_eV": {"HSE06": 2.64, "DD-r²SCAN": 3.67, "r²SCAN": 1.67}, "gap_under_pressure_meV_per_GPa": {"HSE06": 37.1, "DD-r²SCAN": 35.6, "r²SCAN": 33.7}, "dipole_to_add_per_unit_charge_for_the_conduction_band_in_HSE06_eV": [6.3, 6.3, 6.3, 0.0, 0.0, 0.0]}, "states": [{"charge": 2, "net_spin_μB": 0, "structure_in_HSE06": {"point_group_within_0.1_Å": "1", "in_words": "One Mo has 4 O at 1.80 to 1.88 Å and 2 O at 2.07 to 2.17 Å, and lies on a site of In, which in the perfect crystal has 6 neighbours at a mean 2.19 Å. One Mg has 4 O at 2.04 to 2.11 Å and 1 O at 2.27 Å, and lies on a site of In, which in the perfect crystal has 6 neighbours at a mean 2.18 Å. The host's other largest moves are O by 0.43 Å and O by 0.36 Å.", "nearest_atoms_Å": ["Mo -0.03 -1.17 -1.28", "Mg 0.03 1.17 1.28", "O -1.19 -0.62 -0.02", "O 0.78 -2.55 -0.37", "O -0.85 -2.51 -2.29", "O 1.07 -0.54 -2.67", "O 1.30 2.48 2.18", "O 1.29 0.00 -0.20", "O 0.90 -0.25 2.59", "O -0.99 2.31 -0.17", "O -1.44 2.00 2.55", "O -1.41 0.04 -2.44"]}, "Bader_charges_and_volumes_in_HSE06": "Mo +2.92 e and 8.8 Å³; Mg +1.76 e and 5.2 Å³; the perfect host's In +1.97 e and 12.1 Å³; the perfect host's O -1.32 e and 13.6 Å³", "elastic_dipole_eV": {"HSE06": [-6.1, -6.6, -5.5, 0.2, 0.2, 0.2], "DD-r²SCAN": [-6.9, -7.4, -6.1, 0.1, 0.0, 0.2], "r²SCAN": [-6.5, -6.8, -5.7, 0.0, 0.1, 0.2]}, "relaxation_volume_Å3": {"HSE06": -5.7, "DD-r²SCAN": -5.8, "r²SCAN": -6.0}, "relaxation_volume_with_the_Fermi_level_at_the_conduction_band_Å3": {"HSE06": 6.2, "DD-r²SCAN": 5.5, "r²SCAN": 4.8}, "slopes_of_the_formation_energy": {"meV_per_%_of_biaxial_strain": {"(0 0 1)": {"HSE06": 73, "DD-r²SCAN": 82, "r²SCAN": 76}, "(0 1 0)": {"HSE06": 51, "DD-r²SCAN": 55, "r²SCAN": 53}, "(1 0 0)": {"HSE06": 63, "DD-r²SCAN": 64, "r²SCAN": 60}}, "meV_per_%_of_strain_under_uniaxial_stress": {"[1 1 0]": {"HSE06": 22, "DD-r²SCAN": 25, "r²SCAN": 24}, "[1 -1 0]": {"HSE06": 27, "DD-r²SCAN": 31, "r²SCAN": 28}, "[1 0 -1]": {"HSE06": 20, "DD-r²SCAN": 19, "r²SCAN": 20}, "[1 0 1]": {"HSE06": 14, "DD-r²SCAN": 20, "r²SCAN": 17}, "[0 1 -1]": {"HSE06": 23, "DD-r²SCAN": 23, "r²SCAN": 21}, "[0 1 1]": {"HSE06": 19, "DD-r²SCAN": 21, "r²SCAN": 21}}}}, {"charge": 1, "net_spin_μB": 1, "structure_in_HSE06": {"point_group_within_0.04_Å": "1", "in_words": "One Mo has 4 O at 1.81 to 1.97 Å and 2 O at 2.12 to 2.20 Å, and lies on a site of In, which in the perfect crystal has 6 neighbours at a mean 2.19 Å. One Mg has 5 O at 2.04 to 2.17 Å, and lies 0.15 Å from a site of In, which in the perfect crystal has 6 neighbours at a mean 2.18 Å. The host's other largest moves are O by 0.44 Å and O by 0.32 Å. The largest moments, in μB, are 0.81 on Mo.", "nearest_atoms_Å": ["Mo -0.05 -1.16 -1.27", "Mg 0.05 1.16 1.27", "O -1.25 -0.67 -0.01", "O 0.86 -2.56 -0.28", "O 1.12 -0.56 -2.69", "O -0.93 -2.54 -2.36", "O 1.30 2.48 2.19", "O -0.99 2.31 -0.16", "O 0.90 -0.25 2.61", "O 1.27 0.07 -0.16", "O -1.43 1.99 2.56", "O -1.42 0.09 -2.46"]}, "Bader_charges_and_volumes_in_HSE06": "Mo +2.65 e and 9.8 Å³; Mg +1.76 e and 5.2 Å³", "elastic_dipole_eV": {"HSE06": [-8.0, -9.7, -7.5, 0.4, 0.9, 0.2], "DD-r²SCAN": [-8.3, -10.3, -7.8, 0.4, 0.9, 0.3], "r²SCAN": [-7.9, -9.6, -7.3, 0.3, 1.0, 0.2]}, "relaxation_volume_Å3": {"HSE06": -7.9, "DD-r²SCAN": -7.6, "r²SCAN": -7.9}, "relaxation_volume_with_the_Fermi_level_at_the_conduction_band_Å3": {"HSE06": -1.9, "DD-r²SCAN": -1.9, "r²SCAN": -2.5}, "slopes_of_the_formation_energy": {"meV_per_%_of_biaxial_strain": {"(0 0 1)": {"HSE06": 103, "DD-r²SCAN": 108, "r²SCAN": 102}, "(0 1 0)": {"HSE06": 60, "DD-r²SCAN": 58, "r²SCAN": 56}, "(1 0 0)": {"HSE06": 94, "DD-r²SCAN": 96, "r²SCAN": 91}}, "meV_per_%_of_strain_under_uniaxial_stress": {"[1 1 0], [1 0 -1]": {"HSE06": 32, "DD-r²SCAN": 32, "r²SCAN": 32}, "[1 -1 0], [0 1 -1]": {"HSE06": 38, "DD-r²SCAN": 39, "r²SCAN": 36}, "[1 0 1]": {"HSE06": 8, "DD-r²SCAN": 8, "r²SCAN": 6}, "[0 1 1]": {"HSE06": 26, "DD-r²SCAN": 28, "r²SCAN": 27}}}}], "levels": [{"transition": "(+2/+1)", "above_the_valence_band_eV": {"HSE06": 1.95, "DD-r²SCAN": 2.24, "r²SCAN": 1.43}, "growth_of_its_distance_from_the_valence_band_meV_per_GPa": {"HSE06": -13, "DD-r²SCAN": -11, "r²SCAN": -12}, "growth_of_its_distance_from_the_conduction_band_meV_per_GPa": {"HSE06": 51, "DD-r²SCAN": 46, "r²SCAN": 45}}], "agreement_of_the_methods": "Each of the defect's volumes and slopes has 3 methods. Of the 22 that aren't close to zero, they agree on every sign, and their range is a median 10% of the largest size. They agree on the order of the charges' volumes.", "series_in_HSE06": {"hydrostatic_pressure": {"volume_change_%": [-1.5, 0.0, 1.5], "pressure_GPa": [2.66, 0.0, -2.47], "band_gap_eV": [2.734, 2.637, 2.543], "charge_+2": {"change_in_formation_energy_meV": [-97, 0, 82], "the_same_at_the_conduction_band_meV": [96, 0, -107], "mean_distance_from_Mo_to_its_4_nearest_O_Å": [1.849, 1.848, 1.845], "mean_distance_from_Mg_to_its_5_nearest_O_Å": [2.112, 2.127, 2.141]}, "charge_+1": {"change_in_formation_energy_meV": [-131, 0, 119], "the_same_at_the_conduction_band_meV": [-35, 0, 25], "mean_distance_from_Mo_to_its_4_nearest_O_Å": [1.908, 1.912, 1.915], "mean_distance_from_Mg_to_its_5_nearest_O_Å": [2.102, 2.116, 2.129]}, "(+2/+1)_above_the_valence_band_eV": [1.917, 1.951, 1.989]}, "biaxial_strain_on_(0 0 1)_unless_another_is_named": {"strain_%": [-2.0, -1.0, 0.0, 1.0, 2.0], "stress_GPa": [-5.54, -2.7, 0.0, 2.56, 4.99], "volume_change_per_unit_strain": 1.02, "band_gap_eV": [2.72, 2.685, 2.637, 2.558, 2.467], "rise_of_the_valence_top_beyond_its_mean_slope_meV": [38, 15, 0, 13, 33], "charge_+2": {"plane": ["(0 0 1)", "(0 0 1)", null, "(0 1 0)", "(0 1 0)"], "change_in_formation_energy_meV": [-108, -52, 0, 65, 125], "the_same_at_the_conduction_band_meV": [58, 43, 0, -94, -216], "mean_distance_from_Mo_to_its_4_nearest_O_Å": [1.848, 1.848, 1.848, 1.843, 1.837], "mean_distance_from_Mg_to_its_5_nearest_O_Å": [2.105, 2.116, 2.127, 2.132, 2.137]}, "charge_+1": {"plane": ["(0 0 1)", "(0 0 1)", null, "(0 1 0)", "(0 1 0)"], "change_in_formation_energy_meV": [-193, -94, 0, 66, 127], "the_same_at_the_conduction_band_meV": [-110, -47, 0, -14, -43], "mean_distance_from_Mo_to_its_4_nearest_O_Å": [1.905, 1.909, 1.912, 1.913, 1.913], "mean_distance_from_Mg_to_its_5_nearest_O_Å": [2.093, 2.104, 2.116, 2.121, 2.127]}, "(+2/+1)_above_the_valence_band_eV": [1.866, 1.909, 1.951, 1.952, 1.954]}, "uniaxial_stress_along_[1 1 0]_unless_another_is_named": {"strain_%": [-1.0, 0.0, 1.0], "stress_GPa": [-1.81, 0.0, 1.74], "volume_change_per_unit_strain": 0.35, "band_gap_eV": [2.654, 2.637, 2.612], "rise_of_the_valence_top_beyond_its_mean_slope_meV": [5, 0, 3], "charge_+2": {"direction": ["[1 -1 0]", null, "[1 0 1]"], "change_in_formation_energy_meV": [-20, 0, 15], "the_same_at_the_conduction_band_meV": [13, 0, -36], "mean_distance_from_Mo_to_its_4_nearest_O_Å": [1.848, 1.848, 1.84], "mean_distance_from_Mg_to_its_5_nearest_O_Å": [2.12, 2.127, 2.126]}, "charge_+1": {"direction": ["[1 -1 0]", null, "[1 0 1]"], "change_in_formation_energy_meV": [-35, 0, 8], "the_same_at_the_conduction_band_meV": [-18, 0, -18], "mean_distance_from_Mo_to_its_4_nearest_O_Å": [1.91, 1.912, 1.909], "mean_distance_from_Mg_to_its_5_nearest_O_Å": [2.109, 2.116, 2.116]}, "(+2/+1)_above_the_valence_band_eV": [1.936, 1.951, 1.944]}}, "run_times": ["HSE06 relaxation and search for lower states of the perfect supercell, in the DFT code (160 atoms): 33 s on one H200.", "HSE06 relaxation and search for lower states, in the DFT code, 2 runs (160 atoms): 36 to 53 s each on one H100.", "HSE06 relaxations and searches for lower states under strain of the perfect supercell, in the DFT code (160 atoms): 53 s on one H100.", "HSE06 relaxations and searches for lower states under strain of the perfect supercell, in the DFT code, 4 runs (160 atoms): 63 to 116 s each on one H200.", "HSE06 relaxations and searches for lower states under strain, in the DFT code, 2 runs (160 atoms): 225 to 311 s each on one H100.", "DD-r²SCAN relaxation and search for lower states of the perfect supercell, in the DFT code (160 atoms): 50 s on one H100.", "DD-r²SCAN relaxation and search for lower states, in the DFT code, 2 runs (160 atoms): 64 to 76 s each on one H100.", "r²SCAN relaxation and search for lower states of the perfect supercell, in the DFT code (160 atoms): 91 s on 16 vCPUs (AMD EPYC).", "r²SCAN relaxation and search for lower states, in the DFT code, 2 runs (160 atoms): 289 to 378 s each on 16 vCPUs (AMD EPYC 9755, Intel Xeon Platinum 8488C)."]}